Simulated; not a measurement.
{"film": "amorphous In–Zn oxide (In:Zn = 1:5)", "defect": "one added Cl", "method": "Plane-wave PAW DFT in our DFT code, at the one k-point (¼, ¼, ¼) and at the film's own fixed lattice. r²SCAN found the structures, with the middle of a smooth cutoff at 330 eV in the searches and then at 540 eV. HSE06, DD-PBE0 and HISS are single points at those structures, at 510 eV. DD-PBE0 has 1/ε∞ = 0.253 of exact exchange, by the film's calculated ε∞, and HISS is a double range-separated hybrid. An even number of electrons was relaxed without spin, and then tested for a lower magnetic state in r²SCAN, but not in the hybrids. \"HSE06, relaxed\" is no single point, but has each structure converged again in HSE06. At each charge DFT relaxed starting structures about the site. Where a first round of those gave a form of the wanted sort, with an even number of electrons, a learned potential proposed more. The lowest form of that sort was taken, which needn't be the lowest in the cell. Where hops were searched, it then settled, step by step, into any lower minimum that it reaches with its charge kept, either over less than 0.2 eV or, if that minimum is no hop away, by a way no higher than its lowest hop. The film wasn't annealed about it. Only the ion Cl⁻ was searched, between the film's atoms or in the place of an O that it pushes out. The first starts lay within about 3.5 Å of the chosen O, and were followed wherever they relaxed to. A hop moves the defect by over 1.5 Å, or changes which anions are bonded to each other. It keeps its charge all the way, and in r²SCAN has a barrier back of at least 0.15 eV. Ways on which the charge leaves for a band weren't aimed at, and don't count. A move of under 2.5 Å counts only if the ion both loses a metal and gains one. Changing places with an O was hardly searched. A hop may only cross the void that it's in, and leaving that can take several times as much, so the lowest doesn't show how mobile it is. A hop's barrier is r²SCAN's highest saddle over the start, with no zero-point energy or correction for images. Where it has several, those within 0.1 eV of that one were tested too, and some lower ones, as where its prefactor is large. Its rate adds the waiting time over any of them that lengthens the wait by a quarter or more in some method. An untested one may still be the slowest. A rate is along that one way, and counts no time in any minimum but the start. A hop's end may fall further. A single hop may be undone, so these aren't the activation energies of diffusion. Rates are from harmonic transition-state theory with quantum modes and no thermal expansion, times Skodje and Truhlar's tunnelling factor for a parabolic barrier. A prefactor is one saddle's rate divided by exp(−barrier/kT), so it includes the zero-point energy, which the barrier leaves out. Every method's rate has r²SCAN's prefactor, in which any other mode within 15 cm⁻¹ of zero counts as 15. A hop is a site's lowest of its sort in r²SCAN, even where the defect would sooner ionise. A site has no value where none of that sort was converged, and may have none where its search suggests a lower one, so those that have one needn't be typical. Nor has it one in a method in which the hop is shallow, with a filled level at its start or a counted saddle over the conduction edge or within 0.3 eV of it. Of a site's hops that end with the same sort of bonds among anions, only the lowest counts, and none does where a lower way was left unjoined. Two sites that lead to one form and hop count once. Each quantity is over the sites that have it in all the methods shown, if there are at least four, and a method that lacks over a fifth of its sites isn't shown. Any groups are by the metals about the defect's anion at the start.", "film's_making": "The film is modelled by 6 cubic, periodic and stoichiometric cells of 150 atoms, with no surface and no hydrogen of their own. A learned potential cooled each from a melt, at 30 K/ps from 1,900 to 700 K, at no pressure. Most compositions were cooled more slowly, but those like this one then tend to crystallise. 2 more of this film's cells were dropped for beginning to crystallise. r²SCAN relaxed the cells to zero pressure, though a cube keeps a shear stress of about 1 GPa, and aged them: it put a vacancy (neutral, and +2) or a proton at each O, or a hydride beside each metal atom, relaxed, undid that and relaxed again, and kept any form that was over 0.04 eV lower with no O–O or metal–metal bond. A wider search can still find lower ones. A sputtered or ALD film isn't made so, and its structure may differ.", "known_errors": {"hops": "At 14 sites of seven such defects in two compositions, r²SCAN's search was repeated with about twice the starts and paths. Two, of F and Cl in an O's place, found lower starts and hadn't ended. Of the others' 14 lowest barriers, eight stayed within 0.05 eV, and six fell, by 3 to 23%, so a lower hop is often missed. Converged again in cells four times as large, in r²SCAN at the lower cutoff, 13 barriers moved by 0.06 eV (root mean square; 4% of their mean), and one of them by about 20%. Another, which moves 26 atoms, didn't converge there. At the same structures, 94 r²SCAN barriers, none of them O₂'s, differed in VASP by 0.05 eV (root mean square; 4% of their mean), and the oxide ion's by 9%. Against the RPA at the same structures, 131 barriers of F, Cl, N₂ and the oxide ion differed by 8% in r²SCAN, 4% in HSE06, 5% in DD-PBE0 and 14% in HISS (root mean squares, over their mean of 1.3 eV). These defects' prefactors weren't tested, and nor was the harmonic approximation."}, "lab_check": {"hops": "We know of no measured barrier or rate that is surely this defect's, so these values are unchecked."}, "density_g/cm³": 5.92, "sites": "6 in 6 cells, each an O that was chosen at random, apart from its cell's others", "sites_at_which_a_hop_was_found,_by_charge": {"−1": 6}, "the barrier of the lowest hop found at charge −1 (Cl moves to another place), in eV": {"sites": 5, "mean": {"r²SCAN": 1.36, "HSE06": 1.42, "DD-PBE0": 1.43, "HISS": 1.55, "HSE06, relaxed": 1.42}, "standard_deviation": {"r²SCAN": 0.33, "HSE06": 0.36, "DD-PBE0": 0.36, "HISS": 0.5, "HSE06, relaxed": 0.36}, "least": {"r²SCAN": 0.87, "HSE06": 0.84, "DD-PBE0": 0.83, "HISS": 0.67, "HSE06, relaxed": 0.83}, "most": {"r²SCAN": 1.77, "HSE06": 1.8, "DD-PBE0": 1.81, "HISS": 1.86, "HSE06, relaxed": 1.8}}, "log10 of the rate per second of the lowest hop found at charge −1 (Cl moves to another place), at 100 °C": {"sites": 4, "mean": {"r²SCAN": -4.4, "HSE06": -5.1, "DD-PBE0": -5.2, "HISS": -6.5, "HSE06, relaxed": -5.1}, "standard_deviation": {"r²SCAN": 4.5, "HSE06": 4.7, "DD-PBE0": 4.7, "HISS": 6.3, "HSE06, relaxed": 4.7}}, "log10 of the rate per second of the lowest hop found at charge −1 (Cl moves to another place), at 250 °C": {"sites": 4, "mean": {"r²SCAN": 0.6, "HSE06": 0.2, "DD-PBE0": 0.2, "HISS": -0.7, "HSE06, relaxed": 0.2}, "standard_deviation": {"r²SCAN": 3.1, "HSE06": 3.3, "DD-PBE0": 3.3, "HISS": 4.3, "HSE06, relaxed": 3.3}}, "log10 of the rate per second of the lowest hop found at charge −1 (Cl moves to another place), at 400 °C": {"sites": 4, "mean": {"r²SCAN": 3.4, "HSE06": 3.1, "DD-PBE0": 3.1, "HISS": 2.5, "HSE06, relaxed": 3.1}, "standard_deviation": {"r²SCAN": 2.4, "HSE06": 2.5, "DD-PBE0": 2.5, "HISS": 3.2, "HSE06, relaxed": 2.5}}}